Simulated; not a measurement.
{"material": "Pa-3 PtAs₂(110) on F-43m LiAlGe(110)", "family": "junctions of semiconductors and insulators", "design": {"substrate": "LiAlGe", "film": "PtAs2", "fit": 1}, "method": "One abrupt interface between two stoichiometric slabs in vacuum, at 0 K, with the film strained to the substrate. Indices are on the axes of each space group's standard setting. Each crystal was relaxed beforehand in r²SCAN+rVV10 in VASP. The learned potential PET-MAD ranked its faces and endings, and with D3 chose the arrangement, and but for magnetic metals and some other magnets set the film's thinning and inner displacements and each slab's far face, which DFT holds as they are. r²SCAN+rVV10 in our DFT code (PAW, 480 eV, dipole correction) relaxed up to 6 Å on each side of the interface, and the same atoms of each slab alone, for up to three pairs of endings. The values are those of the pair with the highest work of separation less the cost of its two cuts, which is the potential's less what the bare slabs gain in DFT. Band edges are those of the unstrained bulk crystals in HSE06, plus any spin–orbit shift, lined up by the atoms' potentials in each slab's middle, and followed to the interface along any field there. The spin–orbit shifts of LiAlGe are HSE06's own, on that build. They're how far the whole zone's edges move, against the mean potential, when the coupling is turned on. The spin–orbit shifts of PtAs₂ are from r²SCAN in VASP.", "check_against_measurements": {"summary": "The valence offsets were compared with published measurements on 103 pairs, whatever face was measured, and the conduction offsets on 40, many of them derived from measured gaps. They were 0.91 and 0.93 eV off (root mean square). Half of the valence offsets were within 0.38 eV, but 19 missed by over 1 eV, and the worst by 3.9 eV. Sorted afterwards, those with a face that is said to be made neutral by a partly filled plane, or with a warning of a field, did no better than predicting no change, and those with a gap of over 6 eV were about 1.2 eV off. The work and the dipole are unchecked. About a fifth of the library was added after this comparison: most of its magnets, ordered alloys and semimetals, every crystal of over 24 atoms, and those with Pr, Nd or a noble gas.", "properties": {"valence offset": {"bar": "missed, with a mean error in a change of 0.92 eV, against a bar of 0.35 and 1.76 for predicting no change", "least_change_taken_as_resolved": "0.95 eV"}, "conduction offset": {"bar": "missed, with a mean error in a change of 0.70 eV, against a bar of 0.35 and 1.42 for predicting no change", "least_change_taken_as_resolved": "0.95 eV"}}}, "known_limit": "Our DFT code often warns that a k-mesh, which is shifted off Γ, lacks the crystal's symmetry. For 107 bulk crystals with that warning, the HSE06 gaps were within 0.1 eV of VASP's. Its effect on the slabs is untested.", "warnings": ["Nothing tests how far the two crystals would react in time, or whether this interface could be grown. Other faces, endings or oxygen contents can give very different values."], "caution": "Some of these results are doubtful; see the notes after them.", "substrate": {"formula": "LiAlGe", "space_group": "F-43m", "lattice_lengths_A": [5.951, 5.951, 5.951], "face": "(110)", "cells_in_the_ending": 1, "outer_planes_before_relaxing": "LiAlGe, LiAlGe at 2.1 Å", "on_the_relaxed_bare_face": "each element's outermost atom lies at a depth of 0.0 Å for Li, 0.2 Å for Ge and 0.8 Å for Al", "hse06_gap_eV": 0.32, "r2scan_rvv10_gap_without_spin_orbit_coupling_eV": 0.25, "spin_orbit_coupling_included": true, "bare_ionisation_energy_eV": 3.89, "bare_electron_affinity_eV": 3.57}, "film": {"formula": "PtAs2", "space_group": "Pa-3", "lattice_lengths_A": [5.996, 5.996, 5.996], "face": "(110)", "cells_in_the_ending": 1, "outer_planes_before_relaxing": "As, Pt₂As₂ at 1.0 Å, As₂ at 2.0 Å (the cut goes through a plane of As₂, and leaves it partly filled, with As)", "on_the_relaxed_bare_face": "each element's outermost atom lies at a depth of 0.0 Å for As and 1.2 Å for Pt", "note": "The lattice lengths are the unstrained crystal's, and the bare levels the strained film's.", "hse06_gap_eV": 0.64, "r2scan_rvv10_gap_without_spin_orbit_coupling_eV": 0.44, "spin_orbit_coupling_included": true, "bare_ionisation_energy_eV": 5.24, "bare_electron_affinity_eV": 4.6}, "fit": "1 cell of PtAs₂(110) on 2 of LiAlGe(110), with [001] along [001], in 50.1 Å² and 132 atoms; the film is strained by −0.7% and −0.7% in the plane and +0.7% along its normal", "values": {"valence_offset_eV": -0.24, "conduction_offset_eV": 0.08, "work_of_separation_J_per_m2": 1.96, "shortest_distance_across_A": 2.47, "interface_dipole_eV": 1.11, "alignment": "between types I and II, as the two conduction edges are nearly level"}, "standard_errors": {}, "definitions": {"valence_offset_eV": "The film's valence edge less the substrate's.", "conduction_offset_eV": "The film's conduction edge less the substrate's.", "work_of_separation_J_per_m2": "The energy to part the interface into two relaxed slabs, with the film still strained.", "shortest_distance_across_A": "The shortest distance between an atom of the substrate and one of the film.", "interface_dipole_eV": "How far joining raises the film's levels against the substrate's, from where a common vacuum level puts them."}, "search": ["the learned potential PET-MAD, with D3's dispersion, relaxed 32 placings, and has a work of separation of 2.21 J/m² for this one", "LiAlGe ends, before relaxing and in one cell of its face, in LiAlGe, LiAlGe at 2.1 Å", "PtAs₂ ends, before relaxing and in one cell of its face, in As, Pt₂As₂ at 1.0 Å, As₂ at 2.0 Å (the cut goes through a plane of As₂, and leaves it partly filled, with As)"], "other_endings": [], "bonding": "shortest distance across 2.47 Å (Pt–Ge, the film's atom first); contacts within 1.17 times their covalent radii and 0.7 Å of both atoms' shortest: Pt–Ge 4.0 per nm² at 2.47–2.48 Å, As–Al 8.0 per nm² at 2.54–2.64 Å, As–Li 8.0 per nm² at 2.68–2.87 Å, Pt–Li 8.0 per nm² at 2.77–2.84 Å", "structure": {"cell_A": [[0.0, 5.951, 0.0], [-8.416, 0.0, 0.0], [0.0, 0.0, 60.48]], "symbols": "Li Al Ge Li Al Ge Li Al Ge Li Al Ge Li Al Ge Li Al Ge Li Al Ge Li Al Ge Li Al Ge Li Al Ge Li Al Ge Li Al Ge Li Al Ge Li Al Ge Li Al Ge Li Al Ge Li Al Ge Li Al Ge Li Al Ge Li Al Ge Li Al Ge Li Al Ge As Pt Pt As As As As Pt Pt As As As As Pt Pt As As As As Pt Pt As As As As Pt Pt As As As As Pt Pt As As As As Pt Pt As As As As Pt Pt As As As As Pt Pt As As As As Pt Pt As As As As Pt Pt As As As", "substrate_atoms": 66, "positions_from_the_learned_potential_A": [[-4.21, 5.79, 7.32], [-4.21, 2.59, 8.1], [-2.1, 1.44, 7.54], [-2.1, 3.01, 9.79], [-2.1, 0.06, 9.69], [-4.21, 4.51, 9.73], [-4.21, 5.95, 11.85], [-4.21, 2.97, 11.84], [-2.1, 1.48, 11.87], [-2.1, 2.98, 13.95], [-2.1, 0.0, 13.95], [-4.21, 4.46, 13.95], [-4.21, 5.95, 16.06], [-4.21, 2.98, 16.06], [-2.1, 1.49, 16.06], [-2.1, 2.98, 18.16], [-2.1, 0.0, 18.16], [-4.21, 4.46, 18.16], [-4.21, 0.0, 20.27], [-4.21, 2.98, 20.27], [-2.1, 1.49, 20.27], [-2.1, 2.98, 22.37], [-2.1, 5.95, 22.37], [-4.21, 4.46, 22.37], [-4.21, 0.01, 24.47], [-4.21, 2.98, 24.49], [-2.1, 1.49, 24.45], [-2.1, 2.99, 26.58], [-2.1, 5.92, 26.53], [-4.2, 4.49, 26.57], [-4.15, 5.83, 29.13], [-4.27, 2.92, 28.61], [-2.05, 1.44, 28.53], [-0.0, 5.79, 7.32], [-0.0, 2.59, 8.1], [-6.31, 1.44, 7.54], [-6.31, 3.01, 9.79], [-6.31, 0.06, 9.69], [-8.42, 4.51, 9.73], [-8.42, 5.95, 11.85], [-8.42, 2.97, 11.84], [-6.31, 1.48, 11.87], [-6.31, 2.98, 13.95], [-6.31, 0.0, 13.95], [0.0, 4.46, 13.95], [0.0, 5.95, 16.06], [0.0, 2.98, 16.06], [-6.31, 1.49, 16.06], [-6.31, 2.98, 18.16], [-6.31, 0.0, 18.16], [0.0, 4.46, 18.16], [0.0, 0.0, 20.27], [0.0, 2.98, 20.27], [-6.31, 1.49, 20.27], [-6.31, 2.98, 22.37], [-6.31, 5.95, 22.37], [0.0, 4.46, 22.37], [-8.42, 5.95, 24.48], [-0.0, 2.97, 24.49], [-6.31, 1.49, 24.46], [-6.33, 2.98, 26.57], [-6.32, 5.92, 26.55], [-0.01, 4.48, 26.57], [-8.39, 5.9, 29.13], [-8.39, 3.01, 28.71], [-6.31, 1.43, 28.57], [-1.24, 2.71, 53.16], [-6.33, 0.43, 52.01], [-1.89, 0.63, 52.04], [-5.38, 4.18, 52.33], [-7.36, 2.69, 52.08], [-2.05, 4.19, 51.32], [-4.14, 1.2, 51.21], [-0.0, 3.47, 49.94], [-4.22, 3.46, 50.15], [-0.94, 1.2, 49.93], [-7.45, 5.71, 50.02], [-4.2, 5.77, 49.16], [-6.28, 2.79, 48.9], [-2.13, 0.49, 47.9], [-6.29, 0.49, 47.93], [-1.17, 4.15, 47.88], [-3.13, 2.79, 47.94], [-6.31, 4.16, 46.93], [-0.01, 1.17, 46.78], [-4.21, 3.47, 45.78], [-8.41, 3.47, 45.78], [-5.19, 1.18, 45.78], [-3.22, 5.75, 45.78], [-8.41, 5.76, 44.79], [-2.09, 2.78, 44.64], [-6.31, 0.49, 43.65], [-2.1, 0.49, 43.65], [-5.33, 4.14, 43.65], [-7.29, 2.79, 43.65], [-2.11, 4.16, 42.66], [-4.21, 1.17, 42.51], [-8.41, 3.47, 41.51], [-4.21, 3.47, 41.52], [-0.99, 1.18, 41.52], [-7.43, 5.75, 41.51], [-4.2, 5.76, 40.53], [-6.3, 2.78, 40.37], [-2.1, 0.49, 39.38], [-6.31, 0.49, 39.38], [-1.12, 4.14, 39.38], [-3.09, 2.79, 39.38], [-6.31, 4.16, 38.39], [-0.01, 1.17, 38.24], [-4.21, 3.47, 37.24], [-8.41, 3.47, 37.25], [-5.19, 1.18, 37.25], [-3.22, 5.75, 37.25], [-8.41, 5.76, 36.26], [-2.09, 2.78, 36.1], [-6.31, 0.49, 35.13], [-2.09, 0.49, 35.12], [-5.35, 4.16, 35.13], [-7.3, 2.78, 35.1], [-2.09, 4.16, 34.13], [-4.2, 1.19, 34.0], [-8.41, 3.47, 32.97], [-4.21, 3.47, 33.03], [-0.96, 1.16, 32.95], [-7.39, 5.76, 32.97], [-4.17, 5.74, 32.03], [-6.32, 2.8, 31.78], [-2.12, 0.54, 30.84], [-6.25, 0.49, 30.86], [-1.12, 4.18, 30.79], [-3.1, 2.8, 30.88], [-6.28, 4.22, 29.81]], "relaxed_positions_A": [[-4.21, 5.79, 7.32], [-4.21, 2.59, 8.1], [-2.1, 1.44, 7.54], [-2.1, 3.01, 9.79], [-2.1, 0.06, 9.69], [-4.21, 4.51, 9.73], [-4.21, 5.95, 11.85], [-4.21, 2.97, 11.84], [-2.1, 1.48, 11.87], [-2.1, 2.98, 13.95], [-2.1, 0.0, 13.95], [-4.21, 4.46, 13.95], [-4.21, 5.95, 16.06], [-4.21, 2.98, 16.06], [-2.1, 1.49, 16.06], [-2.1, 2.98, 18.16], [-2.1, 0.0, 18.16], [-4.21, 4.46, 18.16], [-4.21, 0.0, 20.27], [-4.21, 2.98, 20.27], [-2.1, 1.49, 20.27], [-2.1, 2.98, 22.37], [-2.1, 5.95, 22.37], [-4.21, 4.46, 22.37], [-4.21, -0.01, 24.49], [-4.21, 2.97, 24.48], [-2.11, 1.49, 24.46], [-2.11, 2.97, 26.6], [-2.1, 5.9, 26.52], [-4.21, 4.49, 26.61], [-4.15, 5.82, 29.16], [-4.26, 2.95, 28.67], [-2.04, 1.41, 28.58], [-0.0, 5.79, 7.32], [-0.0, 2.59, 8.1], [-6.31, 1.44, 7.54], [-6.31, 3.01, 9.79], [-6.31, 0.06, 9.69], [-8.42, 4.51, 9.73], [-8.42, 5.95, 11.85], [-8.42, 2.97, 11.84], [-6.31, 1.48, 11.87], [-6.31, 2.98, 13.95], [-6.31, 0.0, 13.95], [0.0, 4.46, 13.95], [0.0, 5.95, 16.06], [0.0, 2.98, 16.06], [-6.31, 1.49, 16.06], [-6.31, 2.98, 18.16], [-6.31, 0.0, 18.16], [0.0, 4.46, 18.16], [0.0, 0.0, 20.27], [0.0, 2.98, 20.27], [-6.31, 1.49, 20.27], [-6.31, 2.98, 22.37], [-6.31, 5.95, 22.37], [0.0, 4.46, 22.37], [-8.42, 5.93, 24.49], [-0.01, 2.97, 24.48], [-6.32, 1.49, 24.47], [-6.32, 2.97, 26.57], [-6.33, 5.91, 26.56], [-0.01, 4.47, 26.62], [-8.38, 5.89, 29.14], [-8.37, 3.03, 28.78], [-6.27, 1.41, 28.62], [-1.24, 2.69, 53.19], [-6.33, 0.41, 52.04], [-1.89, 0.61, 52.07], [-5.38, 4.16, 52.35], [-7.36, 2.67, 52.11], [-2.05, 4.18, 51.35], [-4.14, 1.18, 51.24], [-0.0, 3.46, 49.97], [-4.22, 3.45, 50.18], [-0.94, 1.19, 49.96], [-7.45, 5.7, 50.05], [-4.2, 5.75, 49.19], [-6.28, 2.77, 48.93], [-2.13, 0.47, 47.92], [-6.29, 0.48, 47.96], [-1.17, 4.14, 47.91], [-3.13, 2.77, 47.97], [-6.31, 4.14, 46.95], [-0.01, 1.16, 46.8], [-4.21, 3.45, 45.81], [-8.41, 3.45, 45.81], [-5.19, 1.17, 45.81], [-3.22, 5.74, 45.81], [-8.41, 5.74, 44.82], [-2.09, 2.77, 44.67], [-6.31, 0.47, 43.67], [-2.1, 0.48, 43.68], [-5.33, 4.13, 43.68], [-7.29, 2.77, 43.67], [-2.11, 4.14, 42.69], [-4.21, 1.16, 42.54], [-8.41, 3.45, 41.54], [-4.21, 3.45, 41.54], [-0.99, 1.17, 41.54], [-7.43, 5.74, 41.54], [-4.2, 5.74, 40.55], [-6.3, 2.77, 40.4], [-2.1, 0.47, 39.41], [-6.31, 0.48, 39.41], [-1.12, 4.13, 39.41], [-3.09, 2.77, 39.4], [-6.31, 4.14, 38.42], [-0.01, 1.16, 38.27], [-4.21, 3.45, 37.27], [-8.41, 3.45, 37.28], [-5.19, 1.17, 37.27], [-3.22, 5.74, 37.27], [-8.41, 5.74, 36.28], [-2.09, 2.77, 36.13], [-6.31, 0.48, 35.16], [-2.09, 0.48, 35.15], [-5.33, 4.14, 35.15], [-7.3, 2.77, 35.13], [-2.09, 4.15, 34.16], [-4.21, 1.16, 34.0], [-8.42, 3.47, 33.0], [-4.21, 3.45, 33.04], [-0.96, 1.16, 33.0], [-7.4, 5.75, 33.02], [-4.17, 5.7, 32.02], [-6.33, 2.78, 31.81], [-2.08, 0.51, 30.88], [-6.28, 0.48, 30.92], [-1.1, 4.16, 30.84], [-3.08, 2.78, 30.92], [-6.25, 4.22, 29.83]], "largest_force_eV_per_A": 0.014}, "notes_on_the_results": {"warnings": ["Alone, the slab of PtAs₂ has states deep in its gap, as a face that isn't fully reconstructed does. Its bare levels, the dipole and the work may therefore be far from a real surface's, and so may the line-up where the crystals hardly bond.", "The joined cell has next to no gap in r²SCAN, so the offsets depend on how the states there are filled.", "The comparison with measurements had no search of the whole zone, and took every spin–orbit shift from r²SCAN, so it doesn't test how the edges of LiAlGe and PtAs₂ are found here."]}, "run_times": ["structure search with the learned potential PET-MAD and D3 (132 atoms): 235 s on 16 vCPUs (AMD EPYC).", "r²SCAN+rVV10 potentials and edges of a bulk crystal in our DFT code, 2 runs (3 to 12 atoms): 5 to 6 s each on 16 vCPUs (AMD EPYC).", "HSE06 band edges of a bulk crystal in our DFT code, 2 runs (3 to 12 atoms): 5 to 10 s each on 16 vCPUs (AMD EPYC).", "r²SCAN+rVV10 relaxation of a slab in our DFT code, 3 runs (66 to 132 atoms): 53 to 1,040 s each on 16 vCPUs (AMD EPYC, Intel Xeon).", "r²SCAN+rVV10 single point of a slab in our DFT code, 3 runs (66 to 132 atoms): 28 to 297 s each on 16 vCPUs (AMD EPYC, Intel Xeon).", "HSE06 band edges of LiAlGe, at listed points and over the zone, in our DFT code (3 atoms): 9 s on 16 vCPUs (Intel Xeon).", "HSE06 band edges of LiAlGe over the zone, without and with spin–orbit coupling, each started from r²SCAN, in our DFT code (3 atoms): 64 s on 16 vCPUs (Intel Xeon).", "HSE06 band edges of PtAs₂, at listed points and over the zone, in our DFT code (12 atoms): 17 s on 16 vCPUs (AMD EPYC)."]}